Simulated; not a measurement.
{"material": "Pm-3m HoTl(110) on Pnma GeS(001)", "family": "metals on semiconductors and insulators", "design": {"substrate": "GeS", "film": "HoTl", "fit": 1}, "method": "One abrupt interface between two stoichiometric slabs in vacuum, at 0 K, with the film strained to the substrate. Indices are on the axes of each space group's standard setting. Each crystal was relaxed beforehand in r²SCAN+rVV10 in VASP. The learned potential PET-MAD ranked its faces and endings, and with D3 chose the arrangement, and but for magnetic metals and some other magnets set the film's thinning and inner displacements and each slab's far face, which DFT holds as they are. r²SCAN+rVV10 in our DFT code (PAW, 480 eV, dipole correction) relaxed up to 6 Å on each side of the interface, and the same atoms of each slab alone, for up to three pairs of endings. The values are those of the pair with the highest work of separation less the cost of its two cuts, which is the potential's less what the bare slabs gain in DFT. Band edges are those of the unstrained bulk crystals in HSE06, plus any spin–orbit shift from r²SCAN in VASP, lined up by the atoms' potentials in each slab's middle, and followed to the interface along any field there.", "check_against_measurements": {"summary": "The barriers were compared with published measurements on 249 pairs, whatever face was measured and with a pair's two barriers related by its measured gap, and were 0.45 eV off for electrons and 0.53 for holes (root mean square), with the largest misses on wide gaps. Their differences between two substrates under one metal beat predicting none, though for electrons only narrowly without the gaps of over 5 eV, but those between two metals on one substrate didn't: they were 0.44 eV off against 0.38, though 70% of those measured at 0.2 eV or more had the right sign. The works were compared with those of 62 pairs, mostly from liquid drops on ceramics or glass and then raised by 28% (the median by which the solid metals' calculated surface energies exceed their liquids' measured surface tensions), and were 0.76 J/m² too high on average, most of all on nitrides, SiC and diamond, and their differences were worse than predicting none (1.04 against 0.54 J/m²). The dipole is unchecked. Where two metals' barriers were calculated to differ by 0.65 eV or more, the measured difference was typically a third of that, so a ranking of metals is the calculation's, and may not hold in real contacts. The 25 electron barriers that were calculated at 0.6 eV or less, with 1.5 eV or more for holes, were 0.5 eV too low on average. About a fifth of the library was added after this comparison: most of its magnets, ordered alloys and semimetals, every crystal of over 24 atoms, and those with Pr, Nd or a noble gas. Eleven electron barriers with those metals, seven of them Cr's, were then 0.77 eV off, or 0.43 without Cr on BN, which was 2.2 eV too low. Three more were stopped unfinished.", "properties": {"electron barrier": {"bar": "missed, with an error in a change of substrate of 0.63 eV, against a bar of 0.40 and 1.31 for predicting no change", "least_change_taken_as_resolved": "0.65 eV"}, "hole barrier": {"bar": "missed, with an error in a change of substrate of 0.80 eV, against a bar of 0.40 and 1.71 for predicting no change", "least_change_taken_as_resolved": "0.8 eV"}}, "failed": {"a barrier's change between two metals on one substrate": "an error of 0.44 eV, against a bar of 0.40 and 0.38 for predicting no change", "work of separation": "an error in a change of 1.04 J/m², against a bar of 0.45 and 0.54 for predicting no change"}}, "known_limit": "Against measurements of liquid metals on crystals with a gap, this method's works of separation did worse than predicting no change. They are those of ideal, clean faces, and can be many times the measured ones, above all on diamond, SiC and nitrides. Where our DFT code holds a lanthanide's 4f shell in the core, it uses pslibrary's PAW files with an added f projector. That projector was set by agreement with VASP, so a repeat in VASP isn't wholly independent.", "warnings": ["The 4f electrons of Ho are held in the core, as for a trivalent atom, by pslibrary's PAW files with an added f projector that was set by agreement with VASP.", "Nothing tests how far the two crystals would react in time, or whether this interface could be grown. Other faces, endings or oxygen contents can give very different values."], "caution": "Some of these results are doubtful; see the notes after them.", "substrate": {"formula": "GeS", "space_group": "Pnma", "lattice_lengths_A": [10.519, 3.602, 4.409], "face": "(001)", "cells_in_the_ending": 1, "outer_planes_before_relaxing": "Ge, S₂ at 1.6 Å, Ge at 2.2 Å", "on_the_relaxed_bare_face": "each element's outermost atom lies at a depth of 0.0 Å for Ge and 1.2 Å for S", "hse06_gap_eV": 1.69, "r2scan_rvv10_gap_without_spin_orbit_coupling_eV": 1.3, "spin_orbit_coupling_included": true, "bare_ionisation_energy_eV": 5.12, "bare_electron_affinity_eV": 3.43}, "film": {"formula": "HoTl", "space_group": "Pm-3m", "lattice_lengths_A": [3.731, 3.731, 3.731], "face": "(110)", "cells_in_the_ending": 1, "outer_planes_before_relaxing": "HoTl, HoTl at 2.6 Å", "on_the_relaxed_bare_face": "each element's outermost atom lies at a depth of 0.0 Å for Tl and 0.1 Å for Ho", "note": "The lattice lengths are the unstrained crystal's, and the bare levels the strained film's.", "bare_work_function_eV": 3.82}, "fit": "2 cells of HoTl(110) on 1 of GeS(001), with [001] along [010], in 37.9 Å² and 60 atoms; the film is strained by −0.3% and −3.5% in the plane and +2.6% along its normal", "values": {"electron_barrier_eV": 0.78, "hole_barrier_eV": 0.9, "work_of_separation_J_per_m2": 1.4, "shortest_distance_across_A": 2.61, "interface_dipole_eV": -0.4}, "standard_errors": {}, "definitions": {"electron_barrier_eV": "The substrate's conduction edge less the Fermi level.", "hole_barrier_eV": "The Fermi level less the substrate's valence edge.", "work_of_separation_J_per_m2": "The energy to part the interface into two relaxed slabs, with the film still strained.", "shortest_distance_across_A": "The shortest distance between an atom of the substrate and one of the film.", "interface_dipole_eV": "How far joining raises the film's levels against the substrate's, from where a common vacuum level puts them."}, "search": ["the learned potential PET-MAD, with D3's dispersion, relaxed 32 placings, and has a work of separation of 1.46 J/m² for this one", "GeS ends, before relaxing and in one cell of its face, in Ge, S₂ at 1.6 Å, Ge at 2.2 Å", "HoTl ends, before relaxing and in one cell of its face, in HoTl, HoTl at 2.6 Å", "the potential has no spin, and was given Y in place of Ho"], "other_endings": [], "bonding": "shortest distance across 2.61 Å (Ho–S, the film's atom first); contacts within 1.17 times their covalent radii and 0.7 Å of both atoms' shortest: Ho–S 7.9 per nm² at 2.61–2.71 Å, Ho–Ge 7.9 per nm² at 2.89–3.27 Å", "structure": {"cell_A": [[3.602, 0.0, 0.0], [0.0, 10.519, 0.0], [0.0, 0.0, 50.4]], "symbols": "Ge S S Ge Ge S S Ge Ge S S Ge Ge S S Ge Ge S S Ge Ge S S Ge Ge S S Ge Ge S S Ge Ge S S Ge Ge S S Ge Ho Tl Ho Tl Ho Tl Ho Tl Ho Tl Ho Tl Ho Tl Ho Tl Ho Tl Ho Tl", "substrate_atoms": 40, "positions_from_the_learned_potential_A": [[2.71, 0.47, 7.67], [0.91, 1.48, 8.94], [2.7, 8.92, 8.95], [0.9, 3.92, 9.43], [0.9, 9.25, 10.55], [2.7, 3.63, 11.01], [0.9, 6.89, 11.13], [2.71, 1.26, 11.74], [2.7, 6.58, 12.72], [0.91, 1.61, 13.32], [2.7, 8.92, 13.43], [0.9, 3.96, 13.98], [0.9, 9.22, 15.03], [2.7, 3.66, 15.58], [0.9, 6.85, 15.64], [2.7, 1.3, 16.18], [2.7, 6.56, 17.23], [0.9, 1.59, 17.78], [2.7, 8.92, 17.84], [0.9, 3.96, 18.39], [0.9, 9.22, 19.44], [2.7, 3.66, 19.98], [0.9, 6.85, 20.05], [2.7, 1.3, 20.59], [2.7, 6.56, 21.64], [0.9, 1.59, 22.19], [2.7, 8.92, 22.25], [0.9, 3.96, 22.8], [0.9, 9.22, 23.84], [2.69, 3.67, 24.4], [0.87, 6.89, 24.55], [2.71, 1.33, 24.91], [2.65, 6.43, 26.12], [0.93, 1.44, 26.49], [2.59, 8.7, 27.07], [1.34, 2.79, 28.35], [0.75, 8.57, 28.66], [2.47, 0.99, 29.44], [0.93, 6.2, 28.9], [3.11, 4.27, 29.19], [0.87, 5.01, 42.59], [2.67, 2.37, 42.73], [0.88, 2.37, 39.83], [2.68, 5.0, 39.85], [0.88, 4.99, 37.1], [2.68, 2.36, 37.1], [0.89, 2.3, 34.39], [2.69, 4.97, 34.36], [0.99, 5.34, 31.47], [2.75, 2.7, 31.85], [0.87, 10.27, 42.59], [2.67, 7.63, 42.73], [0.88, 7.63, 39.83], [2.68, 10.26, 39.85], [0.88, 10.25, 37.1], [2.68, 7.62, 37.1], [0.85, 7.63, 34.44], [2.64, 10.22, 34.13], [0.75, 10.44, 31.11], [2.64, 7.95, 31.74]], "relaxed_positions_A": [[2.71, 0.47, 7.67], [0.91, 1.48, 8.94], [2.7, 8.92, 8.95], [0.9, 3.92, 9.43], [0.9, 9.25, 10.55], [2.7, 3.63, 11.01], [0.9, 6.89, 11.13], [2.71, 1.26, 11.74], [2.7, 6.58, 12.72], [0.91, 1.61, 13.32], [2.7, 8.92, 13.43], [0.9, 3.96, 13.98], [0.9, 9.22, 15.03], [2.7, 3.66, 15.58], [0.9, 6.85, 15.64], [2.7, 1.3, 16.18], [2.7, 6.56, 17.23], [0.9, 1.59, 17.78], [2.7, 8.92, 17.84], [0.9, 3.96, 18.39], [0.9, 9.22, 19.44], [2.7, 3.66, 19.98], [0.9, 6.85, 20.05], [2.7, 1.3, 20.59], [2.7, 6.56, 21.64], [0.9, 1.59, 22.19], [2.7, 8.92, 22.25], [0.9, 3.96, 22.8], [0.9, 9.22, 23.84], [2.7, 3.67, 24.39], [0.86, 6.88, 24.5], [2.7, 1.33, 24.89], [2.65, 6.41, 26.07], [0.92, 1.44, 26.47], [2.58, 8.67, 27.05], [1.33, 2.78, 28.37], [0.74, 8.54, 28.65], [2.5, 0.96, 29.41], [0.93, 6.16, 28.86], [3.1, 4.3, 29.2], [0.87, 5.18, 42.45], [2.67, 2.55, 42.59], [0.87, 2.54, 39.69], [2.67, 5.18, 39.72], [0.88, 5.16, 36.97], [2.68, 2.53, 36.97], [0.87, 2.42, 34.33], [2.69, 5.1, 34.3], [0.97, 5.36, 31.45], [2.7, 2.66, 31.86], [0.87, 10.44, 42.45], [2.67, 7.81, 42.59], [0.87, 7.8, 39.69], [2.67, 10.44, 39.72], [0.88, 10.42, 36.97], [2.68, 7.79, 36.97], [0.85, 7.77, 34.33], [2.66, 10.35, 34.04], [0.77, 10.43, 31.06], [2.64, 7.98, 31.73]], "largest_force_eV_per_A": 0.075}, "notes_on_the_results": {"warnings": ["The joined cell has rearranged, moving an atom of S in GeS by 2.8 Å, and another search could end elsewhere.", "The crystals have begun to react or mix, and the values include that. These atoms have lost at least half of their shortest bonds to their own crystal, and are bonded to the other: 1 S of GeS (from Ge to Ho)."]}, "run_times": ["structure search with the learned potential PET-MAD and D3 (60 atoms): 198 s on 16 vCPUs (AMD EPYC).", "r²SCAN+rVV10 potentials and edges of a bulk crystal in our DFT code (8 atoms): 6 s on 16 vCPUs (Intel Xeon).", "HSE06 band edges of a bulk crystal in our DFT code (8 atoms): 6 s on 16 vCPUs (AMD EPYC).", "r²SCAN+rVV10 relaxation of a slab in our DFT code, 3 runs (20 to 60 atoms): 37 to 141 s each on 16 vCPUs (AMD EPYC, Intel Xeon).", "r²SCAN+rVV10 single point of a slab in our DFT code, 3 runs (20 to 60 atoms): 27 to 135 s each on 16 vCPUs (AMD EPYC)."]}